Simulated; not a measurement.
{"material": "Pm-3m KMgF₃(100) on P6₃/mmc MoS₂(0001)", "family": "junctions of semiconductors and insulators", "design": {"substrate": "MoS2", "film": "KMgF3", "fit": 1}, "method": "One abrupt interface between two stoichiometric slabs in vacuum, at 0 K, with the film strained to the substrate. Indices are on the axes of each space group's standard setting. Each crystal was relaxed beforehand in r²SCAN+rVV10 in VASP. The learned potential PET-MAD ranked its faces and endings, and with D3 chose the arrangement, and but for magnetic metals and some other magnets set the film's thinning and inner displacements and each slab's far face, which DFT holds as they are. r²SCAN+rVV10 in our DFT code (PAW, 480 eV, dipole correction) relaxed up to 6 Å on each side of the interface, and the same atoms of each slab alone, for up to three pairs of endings. The values are those of the pair with the highest work of separation less the cost of its two cuts, which is the potential's less what the bare slabs gain in DFT. Band edges are those of the unstrained bulk crystals in HSE06, plus any spin–orbit shift from r²SCAN in VASP, lined up by the atoms' potentials in each slab's middle, and followed to the interface along any field there.", "check_against_measurements": {"summary": "The valence offsets were compared with published measurements on 103 pairs, whatever face was measured, and the conduction offsets on 40, many of them derived from measured gaps. They were 0.91 and 0.93 eV off (root mean square). Half of the valence offsets were within 0.38 eV, but 19 missed by over 1 eV, and the worst by 3.9 eV. Sorted afterwards, those with a face that is said to be made neutral by a partly filled plane, or with a warning of a field, did no better than predicting no change, and those with a gap of over 6 eV were about 1.2 eV off. The work and the dipole are unchecked. About a fifth of the library was added after this comparison: most of its magnets, ordered alloys and semimetals, every crystal of over 24 atoms, and those with Pr, Nd or a noble gas.", "properties": {"valence offset": {"bar": "missed, with a mean error in a change of 0.92 eV, against a bar of 0.35 and 1.76 for predicting no change", "least_change_taken_as_resolved": "0.95 eV"}, "conduction offset": {"bar": "missed, with a mean error in a change of 0.70 eV, against a bar of 0.35 and 1.42 for predicting no change", "least_change_taken_as_resolved": "0.95 eV"}}}, "warnings": ["Nothing tests how far the two crystals would react in time, or whether this interface could be grown. Other faces, endings or oxygen contents can give very different values."], "substrate": {"formula": "MoS2", "space_group": "P6_3/mmc", "lattice_lengths_A": [3.175, 3.175, 12.402], "face": "(0001)", "cells_in_the_ending": 1, "outer_planes_before_relaxing": "S, Mo at 1.6 Å", "on_the_relaxed_bare_face": "each element's outermost atom lies at a depth of 0.0 Å for S and 1.6 Å for Mo", "hse06_gap_eV": 1.45, "r2scan_rvv10_gap_without_spin_orbit_coupling_eV": 1.01, "spin_orbit_coupling_included": true, "bare_ionisation_energy_eV": 5.73, "bare_electron_affinity_eV": 4.29}, "film": {"formula": "KMgF3", "space_group": "Pm-3m", "lattice_lengths_A": [3.95, 3.95, 3.95], "face": "(100)", "cells_in_the_ending": 1, "outer_planes_before_relaxing": "MgF₂, KF at 2.0 Å", "on_the_relaxed_bare_face": "each element's outermost atom lies at a depth of 0.0 Å for F, 0.1 Å for Mg and 2.0 Å for K", "note": "The lattice lengths are the unstrained crystal's, and the bare levels the strained film's.", "hse06_gap_eV": 9.8, "r2scan_rvv10_gap_without_spin_orbit_coupling_eV": 8.41, "spin_orbit_coupling_included": false, "bare_ionisation_energy_eV": 9.39, "bare_electron_affinity_eV": -0.41}, "fit": "5 cells of KMgF₃(100) on 9 of MoS₂(0001), with [011] along [1-100], in 78.6 Å² and 233 atoms; the film is strained by +2.3% and −1.6% in the plane and +0.0% along its normal", "values": {"valence_offset_eV": -3.36, "conduction_offset_eV": 4.99, "work_of_separation_J_per_m2": 0.36, "shortest_distance_across_A": 2.88, "interface_dipole_eV": 0.29, "alignment": "straddling (type I), with the lower conduction edge in MoS₂ and the higher valence edge in MoS₂"}, "standard_errors": {"work_of_separation_J_per_m2": 0.04, "valence_offset_eV": 0.37, "conduction_offset_eV": 0.37, "interface_dipole_eV": 0.27, "shortest_distance_across_A": 0.19}, "definitions": {"valence_offset_eV": "The film's valence edge less the substrate's.", "conduction_offset_eV": "The film's conduction edge less the substrate's.", "work_of_separation_J_per_m2": "The energy to part the interface into two relaxed slabs, with the film still strained.", "shortest_distance_across_A": "The shortest distance between an atom of the substrate and one of the film.", "interface_dipole_eV": "How far joining raises the film's levels against the substrate's, from where a common vacuum level puts them.", "standard_errors": "Rough allowances for tied endings, a field in a slab, charge in r²SCAN's bands or a semimetal's gap on the k-mesh. They aren't statistical, and leave out the method's own error."}, "search": ["the learned potential PET-MAD, with D3's dispersion, relaxed 32 placings of 2 pairs of endings, and has a work of separation of 0.36 J/m² for this one", "MoS₂ ends, before relaxing and in one cell of its face, in S, Mo at 1.6 Å", "KMgF₃ ends, before relaxing and in one cell of its face, in MgF₂, KF at 2.0 Å"], "other_endings": ["in the same DFT with KMgF₃ ending in KF, MgF₂ at 2.0 Å, which ranks 0.08 J/m² behind: valence offset −2.63 eV, conduction offset +5.73 eV, dipole −0.25 eV and work of separation 0.27 J/m², with a bare ionisation energy of 8.11 eV for KMgF₃ and F–S nearest across (its joined cell's furthest atom, of K, moved 0.08 Å)", "another pair of endings ties with the first, in this ranking or in the potential's alone, so its values could have come first"], "bonding": "shortest distance across 2.88 Å (Mg–S, the film's atom first); contacts within 1.17 times their covalent radii and 0.7 Å of both atoms' shortest: none", "structure": {"cell_A": [[0.0, 5.499, 0.0], [-14.286, -2.749, 0.0], [0.0, 0.0, 56.0]], "symbols": "S Mo S S Mo S S Mo S S Mo S S Mo S S Mo S S Mo S S Mo S S Mo S S Mo S S Mo S S Mo S S Mo S S Mo S S Mo S S Mo S S Mo S S Mo S S Mo S S Mo S S Mo S S Mo S S Mo S S Mo S S Mo S S Mo S S Mo S S Mo S S Mo S S Mo S S Mo S S Mo S S Mo S S Mo S S Mo S S Mo S K F Mg F F K F Mg F F K F Mg F F K F Mg F F K F Mg F F K F Mg F F K F Mg F F K F Mg F F K F Mg F F K F Mg F F K F Mg F F K F Mg F F K F Mg F F K F Mg F F K F Mg F F K F Mg F F K F Mg F F K F Mg F F K F Mg F F K F Mg F F K F Mg F F K F Mg F F K F Mg F F K F Mg F F K F Mg F F", "substrate_atoms": 108, "positions_from_the_learned_potential_A": [[-11.11, 0.92, 6.86], [-12.7, 1.83, 8.42], [-11.11, 0.92, 9.98], [-12.7, 1.83, 13.03], [-11.11, 0.92, 14.58], [-12.7, 1.83, 16.14], [-11.11, 0.92, 19.23], [-12.7, 1.83, 20.78], [-11.11, 0.92, 22.34], [-12.7, 1.84, 25.36], [-11.1, 0.92, 26.9], [-12.69, 1.83, 28.46], [-7.94, 0.92, 6.86], [-9.53, 1.83, 8.42], [-7.94, 0.92, 9.98], [-9.52, 1.83, 13.03], [-7.94, 0.92, 14.58], [-9.52, 1.83, 16.14], [-7.94, 0.92, 19.23], [-9.52, 1.83, 20.78], [-7.94, 0.92, 22.34], [-9.52, 1.83, 25.34], [-7.94, 0.92, 26.9], [-9.52, 1.84, 28.46], [-9.53, -1.83, 6.86], [-11.11, -0.92, 8.42], [-9.53, -1.83, 9.98], [-11.11, -0.92, 13.03], [-9.52, -1.83, 14.58], [-11.11, -0.92, 16.14], [-9.52, -1.83, 19.23], [-11.11, -0.92, 20.78], [-9.52, -1.83, 22.34], [-11.12, -0.91, 25.35], [-9.52, 3.66, 26.89], [-11.1, -0.91, 28.45], [-4.76, 0.92, 6.86], [-6.35, 1.83, 8.42], [-4.76, 0.92, 9.98], [-6.35, 1.83, 13.03], [-4.76, 0.92, 14.58], [-6.35, 1.83, 16.14], [-4.76, 0.92, 19.23], [-6.35, 1.83, 20.78], [-4.76, 0.92, 22.34], [-6.35, 1.84, 25.36], [-4.76, 0.92, 26.91], [-6.36, 1.84, 28.46], [-6.35, 3.67, 6.86], [-7.94, -0.92, 8.42], [-6.35, 3.67, 9.98], [-7.94, -0.92, 13.03], [-6.35, 3.67, 14.58], [-7.94, -0.92, 16.14], [-6.35, 3.67, 19.23], [-7.94, -0.92, 20.78], [-6.35, 3.67, 22.34], [-7.93, -0.91, 25.35], [-6.35, 3.67, 26.92], [-7.94, -0.91, 28.45], [-1.59, 0.92, 6.86], [-3.18, 1.83, 8.42], [-1.59, 0.92, 9.98], [-3.17, 1.83, 13.03], [-1.59, 0.92, 14.58], [-3.17, 1.83, 16.14], [-1.59, 0.92, 19.23], [-3.17, 1.83, 20.78], [-1.59, 0.92, 22.34], [-3.18, 1.83, 25.34], [-1.59, 0.92, 26.9], [-3.17, 1.84, 28.45], [-3.18, 3.67, 6.86], [-4.76, -0.92, 8.42], [-3.18, 3.67, 9.98], [-4.76, 4.58, 13.03], [-3.17, 3.67, 14.58], [-4.76, 4.58, 16.14], [-3.17, 3.67, 19.23], [-4.76, 4.58, 20.78], [-3.17, 3.67, 22.34], [-4.76, -0.91, 25.36], [-3.16, 3.66, 26.9], [-4.74, 4.59, 28.46], [-12.7, -1.83, 6.86], [-0.0, 1.83, 8.42], [-12.7, -1.83, 9.98], [-0.0, 1.83, 13.03], [-12.7, -1.83, 14.58], [-0.0, 1.83, 16.14], [-12.7, -1.83, 19.23], [-0.0, 1.83, 20.78], [-12.7, -1.83, 22.34], [-14.28, -0.91, 25.36], [-12.7, -1.83, 26.92], [-0.02, 1.84, 28.46], [-0.0, 3.67, 6.86], [-1.59, 4.58, 8.42], [-0.0, 3.67, 9.98], [-1.59, 4.58, 13.03], [-0.0, 3.67, 14.58], [-1.59, 4.58, 16.14], [-0.0, 3.67, 19.23], [-1.59, 4.58, 20.78], [-0.0, 3.67, 22.34], [-1.58, 4.58, 25.34], [-0.0, 3.67, 26.91], [-1.59, 4.59, 28.45], [-3.89, 1.81, 49.06], [-3.9, 4.56, 49.14], [-3.9, 4.56, 47.16], [-2.47, 3.18, 47.14], [-5.32, 3.18, 47.14], [-3.9, 1.81, 45.16], [-3.9, 4.56, 45.17], [-3.89, 4.56, 43.19], [-2.47, 3.18, 43.19], [-5.32, 3.18, 43.19], [-3.89, 1.81, 41.21], [-3.89, 4.56, 41.21], [-3.89, 4.56, 39.24], [-2.47, 3.18, 39.24], [-5.32, 3.18, 39.24], [-3.89, 1.81, 37.26], [-3.89, 4.56, 37.26], [-3.89, 4.56, 35.28], [-2.47, 3.18, 35.29], [-5.33, 3.19, 35.29], [-3.89, 1.81, 33.24], [-3.88, 4.56, 33.31], [-3.9, 4.56, 31.36], [-2.46, 3.19, 31.27], [-5.32, 3.18, 31.32], [-9.61, 1.81, 49.06], [-9.61, -0.94, 49.14], [-9.61, -0.94, 47.16], [-8.18, 3.18, 47.14], [-11.04, 3.18, 47.14], [-9.61, 1.81, 45.16], [-9.61, -0.94, 45.17], [-9.61, -0.94, 43.19], [-8.18, 3.18, 43.19], [-11.04, 3.18, 43.19], [-9.61, 1.81, 41.21], [-9.61, -0.94, 41.21], [-9.61, -0.94, 39.24], [-8.18, 3.18, 39.24], [-11.04, 3.18, 39.24], [-9.61, 1.81, 37.26], [-9.61, -0.94, 37.26], [-9.61, -0.94, 35.29], [-8.18, 3.18, 35.29], [-11.04, 3.18, 35.29], [-9.61, 1.81, 33.24], [-9.61, -0.95, 33.32], [-9.61, -0.94, 31.38], [-8.19, 3.18, 31.29], [-11.03, 3.18, 31.3], [-6.75, -0.94, 49.06], [-6.75, 1.81, 49.14], [-6.75, 1.81, 47.16], [-5.32, 0.44, 47.14], [-8.18, 0.43, 47.14], [-6.75, -0.94, 45.16], [-6.75, 1.81, 45.17], [-6.75, 1.81, 43.19], [-5.32, 0.43, 43.19], [-8.18, 0.43, 43.19], [-6.75, -0.94, 41.21], [-6.75, 1.81, 41.21], [-6.75, 1.81, 39.24], [-5.32, 0.43, 39.24], [-8.18, 0.43, 39.24], [-6.75, -0.94, 37.26], [-6.75, 1.81, 37.26], [-6.75, 1.81, 35.28], [-5.32, 0.43, 35.28], [-8.18, 0.43, 35.29], [-6.75, -0.94, 33.24], [-6.76, 1.81, 33.31], [-6.75, 1.81, 31.36], [-5.33, 0.43, 31.32], [-8.19, 0.44, 31.3], [-1.04, 4.56, 49.06], [-1.04, 1.81, 49.14], [-1.04, 1.81, 47.16], [-13.9, -2.31, 47.14], [-2.47, 0.43, 47.14], [-1.04, 4.56, 45.16], [-1.04, 1.81, 45.17], [-1.04, 1.81, 43.19], [-13.89, -2.32, 43.19], [-2.47, 0.43, 43.19], [-1.04, 4.56, 41.21], [-1.04, 1.81, 41.21], [-1.04, 1.81, 39.24], [-13.89, -2.32, 39.24], [-2.47, 0.43, 39.24], [-1.04, 4.56, 37.26], [-1.04, 1.81, 37.26], [-1.04, 1.81, 35.28], [-13.9, -2.32, 35.29], [-2.47, 0.43, 35.29], [-1.04, 4.56, 33.23], [-1.05, 1.81, 33.31], [-1.03, 1.81, 31.36], [-13.9, -2.32, 31.32], [-2.47, 0.44, 31.28], [-12.47, -0.94, 49.06], [-12.47, 1.81, 49.14], [-12.47, 1.81, 47.16], [-11.04, 0.44, 47.14], [-13.9, 0.43, 47.14], [-12.47, -0.94, 45.16], [-12.47, 1.81, 45.17], [-12.47, 1.81, 43.19], [-11.04, 0.43, 43.19], [-13.89, 0.43, 43.19], [-12.47, -0.94, 41.21], [-12.47, 1.81, 41.21], [-12.47, 1.81, 39.24], [-11.04, 0.43, 39.24], [-13.89, 0.43, 39.24], [-12.47, -0.94, 37.26], [-12.47, 1.81, 37.26], [-12.47, 1.81, 35.28], [-11.04, 0.43, 35.29], [-13.9, 0.43, 35.29], [-12.47, -0.94, 33.25], [-12.46, 1.81, 33.32], [-12.47, 1.81, 31.36], [-11.03, 0.44, 31.31], [-13.89, 0.44, 31.32]], "relaxed_positions_A": [[-11.11, 0.92, 6.86], [-12.7, 1.83, 8.42], [-11.11, 0.92, 9.98], [-12.7, 1.83, 13.03], [-11.11, 0.92, 14.58], [-12.7, 1.83, 16.14], [-11.11, 0.92, 19.23], [-12.7, 1.83, 20.78], [-11.11, 0.92, 22.34], [-12.7, 1.84, 25.4], [-11.1, 0.92, 26.95], [-12.69, 1.83, 28.51], [-7.94, 0.92, 6.86], [-9.53, 1.83, 8.42], [-7.94, 0.92, 9.98], [-9.52, 1.83, 13.03], [-7.94, 0.92, 14.58], [-9.52, 1.83, 16.14], [-7.94, 0.92, 19.23], [-9.52, 1.83, 20.78], [-7.94, 0.92, 22.34], [-9.53, 1.83, 25.39], [-7.94, 0.92, 26.95], [-9.52, 1.83, 28.51], [-9.53, -1.83, 6.86], [-11.11, -0.92, 8.42], [-9.53, -1.83, 9.98], [-11.11, -0.92, 13.03], [-9.52, -1.83, 14.58], [-11.11, -0.92, 16.14], [-9.52, -1.83, 19.23], [-11.11, -0.92, 20.78], [-9.52, -1.83, 22.34], [-11.12, -0.92, 25.4], [-9.52, 3.66, 26.94], [-11.1, -0.91, 28.5], [-4.76, 0.92, 6.86], [-6.35, 1.83, 8.42], [-4.76, 0.92, 9.98], [-6.35, 1.83, 13.03], [-4.76, 0.92, 14.58], [-6.35, 1.83, 16.14], [-4.76, 0.92, 19.23], [-6.35, 1.83, 20.78], [-4.76, 0.92, 22.34], [-6.35, 1.84, 25.4], [-4.76, 0.92, 26.95], [-6.36, 1.83, 28.5], [-6.35, 3.67, 6.86], [-7.94, -0.92, 8.42], [-6.35, 3.67, 9.98], [-7.94, -0.92, 13.03], [-6.35, 3.67, 14.58], [-7.94, -0.92, 16.14], [-6.35, 3.67, 19.23], [-7.94, -0.92, 20.78], [-6.35, 3.67, 22.34], [-7.93, -0.92, 25.39], [-6.35, 3.67, 26.96], [-7.94, -0.91, 28.5], [-1.59, 0.92, 6.86], [-3.18, 1.83, 8.42], [-1.59, 0.92, 9.98], [-3.17, 1.83, 13.03], [-1.59, 0.92, 14.58], [-3.17, 1.83, 16.14], [-1.59, 0.92, 19.23], [-3.17, 1.83, 20.78], [-1.59, 0.92, 22.34], [-3.18, 1.83, 25.39], [-1.59, 0.91, 26.94], [-3.18, 1.83, 28.5], [-3.18, 3.67, 6.86], [-4.76, -0.92, 8.42], [-3.18, 3.67, 9.98], [-4.76, 4.58, 13.03], [-3.17, 3.67, 14.58], [-4.76, 4.58, 16.14], [-3.17, 3.67, 19.23], [-4.76, 4.58, 20.78], [-3.17, 3.67, 22.34], [-4.76, -0.92, 25.4], [-3.17, 3.66, 26.94], [-4.74, 4.58, 28.5], [-12.7, -1.83, 6.86], [-0.0, 1.83, 8.42], [-12.7, -1.83, 9.98], [0.0, 1.83, 13.03], [-12.7, -1.83, 14.58], [0.0, 1.83, 16.14], [-12.7, -1.83, 19.23], [0.0, 1.83, 20.78], [-12.7, -1.83, 22.34], [-14.28, -0.92, 25.4], [-12.7, -1.83, 26.96], [-0.02, 1.83, 28.5], [-0.0, 3.67, 6.86], [-1.59, 4.58, 8.42], [-0.0, 3.67, 9.98], [-1.59, 4.58, 13.03], [0.0, 3.67, 14.58], [-1.59, 4.58, 16.14], [0.0, 3.67, 19.23], [-1.59, 4.58, 20.78], [0.0, 3.67, 22.34], [-1.58, 4.58, 25.39], [-0.0, 3.67, 26.95], [-1.58, 4.58, 28.5], [-3.89, 1.81, 49.07], [-3.9, 4.56, 49.15], [-3.9, 4.56, 47.18], [-2.47, 3.19, 47.16], [-5.32, 3.19, 47.16], [-3.9, 1.81, 45.17], [-3.9, 4.56, 45.19], [-3.89, 4.56, 43.2], [-2.47, 3.18, 43.2], [-5.32, 3.18, 43.2], [-3.89, 1.81, 41.23], [-3.89, 4.56, 41.23], [-3.89, 4.56, 39.25], [-2.47, 3.18, 39.25], [-5.32, 3.18, 39.25], [-3.89, 1.81, 37.28], [-3.89, 4.56, 37.28], [-3.89, 4.56, 35.3], [-2.47, 3.18, 35.3], [-5.32, 3.19, 35.29], [-3.89, 1.81, 33.26], [-3.88, 4.56, 33.32], [-3.9, 4.56, 31.38], [-2.46, 3.19, 31.28], [-5.32, 3.18, 31.32], [-9.61, 1.81, 49.07], [-9.61, -0.94, 49.15], [-9.61, -0.94, 47.18], [-8.18, 3.19, 47.16], [-11.04, 3.19, 47.16], [-9.61, 1.81, 45.17], [-9.61, -0.94, 45.19], [-9.61, -0.94, 43.2], [-8.18, 3.18, 43.2], [-11.04, 3.18, 43.2], [-9.61, 1.81, 41.23], [-9.61, -0.94, 41.23], [-9.61, -0.94, 39.25], [-8.18, 3.18, 39.25], [-11.04, 3.18, 39.25], [-9.61, 1.81, 37.28], [-9.61, -0.94, 37.28], [-9.61, -0.94, 35.3], [-8.18, 3.18, 35.3], [-11.04, 3.19, 35.3], [-9.61, 1.81, 33.27], [-9.61, -0.94, 33.33], [-9.61, -0.94, 31.39], [-8.19, 3.18, 31.29], [-11.03, 3.18, 31.3], [-6.75, -0.94, 49.07], [-6.75, 1.81, 49.15], [-6.75, 1.81, 47.18], [-5.32, 0.44, 47.16], [-8.18, 0.44, 47.16], [-6.75, -0.94, 45.17], [-6.75, 1.81, 45.19], [-6.75, 1.81, 43.2], [-5.32, 0.44, 43.2], [-8.18, 0.44, 43.2], [-6.75, -0.94, 41.23], [-6.75, 1.81, 41.23], [-6.75, 1.81, 39.25], [-5.32, 0.44, 39.25], [-8.18, 0.44, 39.25], [-6.75, -0.94, 37.28], [-6.75, 1.81, 37.28], [-6.75, 1.81, 35.3], [-5.32, 0.44, 35.29], [-8.18, 0.43, 35.3], [-6.75, -0.94, 33.27], [-6.76, 1.81, 33.32], [-6.75, 1.81, 31.37], [-5.32, 0.44, 31.32], [-8.19, 0.44, 31.3], [-1.04, 4.56, 49.07], [-1.04, 1.81, 49.15], [-1.04, 1.81, 47.18], [-13.9, -2.31, 47.16], [-2.47, 0.44, 47.16], [-1.04, 4.56, 45.17], [-1.04, 1.81, 45.19], [-1.04, 1.81, 43.2], [-13.9, -2.31, 43.2], [-2.47, 0.44, 43.2], [-1.04, 4.56, 41.23], [-1.04, 1.81, 41.23], [-1.04, 1.81, 39.25], [-13.9, -2.31, 39.25], [-2.47, 0.44, 39.25], [-1.04, 4.56, 37.28], [-1.04, 1.81, 37.28], [-1.04, 1.81, 35.3], [-13.9, -2.31, 35.29], [-2.47, 0.44, 35.3], [-1.04, 4.56, 33.26], [-1.05, 1.81, 33.32], [-1.03, 1.81, 31.38], [-13.9, -2.32, 31.31], [-2.47, 0.44, 31.28], [-12.47, -0.94, 49.07], [-12.47, 1.81, 49.15], [-12.47, 1.81, 47.18], [-11.04, 0.44, 47.16], [-13.9, 0.44, 47.16], [-12.47, -0.94, 45.17], [-12.47, 1.81, 45.19], [-12.47, 1.81, 43.2], [-11.04, 0.44, 43.2], [-13.9, 0.44, 43.2], [-12.47, -0.94, 41.23], [-12.47, 1.81, 41.23], [-12.47, 1.81, 39.25], [-11.04, 0.44, 39.25], [-13.9, 0.44, 39.25], [-12.47, -0.94, 37.28], [-12.47, 1.81, 37.28], [-12.47, 1.81, 35.3], [-11.04, 0.44, 35.3], [-13.9, 0.44, 35.29], [-12.47, -0.94, 33.27], [-12.46, 1.81, 33.32], [-12.47, 1.81, 31.38], [-11.03, 0.44, 31.31], [-13.9, 0.44, 31.32]], "largest_force_eV_per_A": 0.076}, "run_times": ["structure search with the learned potential PET-MAD and D3 (233 atoms): 531 s on 16 vCPUs (AMD EPYC).", "r²SCAN+rVV10 potentials and edges of a bulk crystal in our DFT code, 2 runs (5 to 6 atoms): 4 to 5 s each on 16 vCPUs (AMD EPYC, Intel Xeon).", "HSE06 band edges of a bulk crystal in our DFT code, 2 runs (5 to 6 atoms): 6 to 8 s each on 16 vCPUs (AMD EPYC, Intel Xeon).", "r²SCAN+rVV10 relaxation of a slab in our DFT code, 5 runs (108 to 233 atoms): 45 to 1,252 s each on 16 vCPUs (AMD EPYC, Intel Xeon).", "r²SCAN+rVV10 single point of a slab in our DFT code, 5 runs (108 to 233 atoms): 53 to 364 s each on 16 vCPUs (AMD EPYC)."]}